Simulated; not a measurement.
{"material": "epitaxial HfO₂ on Si(001), with 4 added O atoms", "what": "A dielectric film's permittivity, and the inverse capacitance of its ideal interface, calculated in r²SCAN+rVV10", "check_against_measurements": "Neither the interface capacitance nor the permittivity was checked against measurements on such a channel. On six capacitors the same method's interface capacitance failed its check, doing worse than guessing. So it is only this model interface's, and shouldn't be taken for a real device's.", "starting_cell": "A slab has 21 Å of the channel, at r²SCAN's lattice from VASP, under 15 Å of the insulator, in a cell of 59 Å² with vacuum on both sides. Hydrogen closes the channel's back, and one of its deep planes is held. The film's crystal is of the P2₁/c type, strained in the plane by +5.2% and +3.3%. The film is neutral, with half a layer of O on each face. Four more O atoms at the interface take just the electrons of the channel's cut bonds, and two and six were tried too. The learned potential PET-MAD annealed each such interface from 1800 K at 24 random shifts, and its lowest went on to r²SCAN. r²SCAN in our DFT code (PAW, 500 eV) relaxed 9 slabs, to 0.04 eV/Å. Of those, 4 had under 0.3 eV of gap on the k-mesh, and so were put aside. The lowest sound one with each amount of oxygen is kept. This one is 0.5 eV above the lowest that was kept, in r²SCAN, with oxygen priced where Si and quartz coexist. The runs that made it aren't among those below.", "relaxation": "r²SCAN+rVV10 in our DFT code relaxed that cell again, to 0.01 eV/Å, on r²SCAN's lattice, at which it leaves the channel in slight tension (about 0.6% in Ge), with no spin and with only its lowest 3 Å held. No atom moved more than 0.26 Å. It wasn't searched for unstable modes.", "warnings": ["The channel is only about 2 to 3 nm thick, so it is a quantum well and not a wafer's inversion layer. The inverse capacitance includes the carriers' depth in it, and so depends on its thickness, on their sign and density, and on whether the interface holds them. In many such cells they spread through the whole well.", "The k-mesh is too coarse to resolve the subbands away from Γ, or any other valleys, and there is no spin–orbit coupling. Neither effect was tested."], "definitions": "The permittivity is along the film's normal. For a film of thickness t, 1/C per area is t/(ε ε₀) plus this one interface's inverse capacitance, and a capacitor's other interface adds its own. t counts from an arbitrary plane between the two sides, at the height 28.40 Å in the structure below, and each Å by which that plane is moved into the film adds 11.29/ε m²/F. A negative value only means that the film acts thinner than t. The added oxide thickness is the same quantity in Å of SiO₂. The channel's quantum capacitance is left out, and is a further term in series, which can be far larger.", "with_relaxed_ions": {"method": "r²SCAN+rVV10, on 4×4 k-points with 0.026 eV of Fermi–Dirac smearing. A charged sheet over the film draws in 3×10¹² holes per cm², and the values come from a straight line through the potential's change in the film. The ions relax in its field, at 0 K, with the film free along its normal and in shear but clamped in its plane. Constant forces cancel those that the first relaxation left. Electrons were tried first, with frozen ions, and gave no value.", "program": "Our DFT code (PAW, 500 eV)", "known_error": "The inverse capacitance depends on the model by several m²/F. Two of CaF₂ on Si(111), with 20 and 30 Å of Si, differ by 3.2. Four of SiO₂ on Si(001), with different bonding, were nearly 5 apart in a trial, which missed our bar of 2.9. The permittivity's error is unknown here. In thicker, unstrained crystalline films on metals it was a median of 4% from measurements, but four of five above 30 were 18 to 110% too high.", "warnings": ["Some of these results are doubtful; see the notes after them."], "why_null": "The film is too thin or uneven for one permittivity, which varies by 4% in its middle. Only 3% of the carriers are at Γ, where the channel has its band edge, so many probably lie in states of the interface.", "errors_from_the_lines_bend_and_any_leak_alone": {"permittivity": 0.7, "inverse_capacitance_m2_per_F": 0.2}, "static_permittivity": null, "inverse_interface_capacitance_m2_per_F": null, "added_oxide_thickness_A": null, "notes_on_the_results": {"warnings": ["The gate stack's results may be far off because 0.6% of the carriers leaked into the film. Try fewer carriers or a smaller smearing width. If the film atoms closest to the channel are conducting, move dielectric_boundary past them.", "The gate stack's results may be inaccurate because the permittivity varies by 3.6% near the middle of the film. Use a thicker film of one material.", "Relaxing the ions changes the inverse capacitance by 6 m²/F. So large a step can come from a soft shift of the whole film, which depends on this cell's own bonding."]}}, "with_frozen_ions": {"method": "r²SCAN+rVV10, on 4×4 k-points with 0.026 eV of Fermi–Dirac smearing. A charged sheet over the film draws in 3×10¹² holes per cm², and the values come from a straight line through the potential's change in the film. The ions are frozen. Electrons were tried first, with frozen ions, and gave no value.", "program": "Our DFT code (PAW, 500 eV)", "known_error": "The inverse capacitance depends on the model by several m²/F. Two of CaF₂ on Si(111), with 20 and 30 Å of Si, differ by 3.2. Four of SiO₂ on Si(001), with different bonding, were nearly 5 apart in a trial, which missed our bar of 2.9. The permittivity's error is unknown here. In thicker, unstrained crystalline films on metals it was 5% too high on average.", "warnings": ["Some of these results are doubtful; see the notes after them."], "why_null": "Only 3% of the carriers are at Γ, where the channel has its band edge, so many probably lie in states of the interface.", "errors_from_the_lines_bend_and_any_leak_alone": {"permittivity": 0.05, "inverse_capacitance_m2_per_F": 0.2}, "electronic_permittivity": 4.52, "inverse_interface_capacitance_m2_per_F": null, "added_oxide_thickness_A": null, "notes_on_the_results": {"warnings": ["The gate stack's results may be far off because 0.6% of the carriers leaked into the film. Try fewer carriers or a smaller smearing width. If the film atoms closest to the channel are conducting, move dielectric_boundary past them.", "The gate stack's results may be inaccurate because the permittivity varies by 1.0% near the middle of the film. Use a thicker film of one material."]}}, "structure": {"about": "As relaxed above.", "cell_in_the_plane_A": [[7.693, 0.0], [0.0, 7.693]], "symbols": "Si Si Si Si Si Si Si Si Si Si Si Si Si Si Si Si Si Si Si Si Si Si Si Si Si Si Si Si Si Si Si Si Si Si Si Si Si Si Si Si Si Si Si Si Si Si Si Si Si Si Si Si Si Si Si Si Si Si Si Si Si Si Si Si H H H H H H H H O O O O Hf Hf Hf Hf O O O O O O O O Hf Hf Hf Hf O O O O O O O O Hf Hf Hf Hf O O O O O O O O Hf Hf Hf Hf O O O O O O O O Hf Hf Hf Hf O O O O O O O O Hf Hf Hf Hf O O O O O O O O", "positions_A": "1.19 3.57 28.36; 1.57 6.63 28.43; 5.13 0.92 27.72; 4.61 4.77 27.50; 1.44 7.55 26.29; 1.39 2.37 26.31; 5.23 6.72 26.38; 5.31 2.86 26.40; 3.33 6.88 25.02; 3.35 2.90 25.08; 7.19 6.89 25.09; 7.19 2.88 25.01; 3.28 4.88 23.77; 3.37 1.05 23.61; 7.17 1.02 23.60; 7.23 4.90 23.78; 1.41 4.87 22.35; 1.42 1.02 22.29; 5.27 1.04 22.25; 5.26 4.90 22.44; 1.42 6.78 20.97; 1.41 2.96 20.97; 5.26 6.76 20.98; 5.27 3.01 20.99; 3.34 6.78 19.61; 3.35 2.98 19.63; 7.18 6.78 19.62; 7.18 2.98 19.61; 3.34 4.88 18.24; 3.35 1.03 18.28; 7.18 1.03 18.28; 7.19 4.88 18.24; 1.42 4.88 16.89; 1.42 1.04 16.93; 5.26 1.03 16.91; 5.27 4.88 16.89; 1.42 6.81 15.55; 1.42 2.95 15.55; 5.26 6.81 15.54; 5.27 2.95 15.54; 3.34 6.81 14.19; 3.34 2.95 14.19; 7.19 6.81 14.19; 7.19 2.95 14.19; 3.34 4.88 12.83; 3.34 1.03 12.82; 7.19 1.03 12.82; 7.19 4.88 12.83; 1.42 4.88 11.47; 1.42 1.03 11.47; 5.27 1.03 11.47; 5.27 4.88 11.48; 1.42 6.80 10.11; 1.42 2.96 10.11; 5.27 6.80 10.11; 5.27 2.96 10.11; 3.34 6.80 8.76; 3.34 2.96 8.76; 7.19 6.80 8.76; 7.19 2.96 8.76; 3.34 4.88 7.41; 3.34 1.03 7.41; 7.19 1.03 7.41; 7.19 4.88 7.41; 2.21 4.88 6.50; 4.47 4.88 6.50; 2.21 1.03 6.50; 4.47 1.03 6.50; 6.06 1.03 6.50; 0.62 1.03 6.50; 6.06 4.88 6.50; 0.62 4.88 6.50; 4.42 2.10 43.34; 5.87 7.40 43.34; 0.57 5.94 43.34; 2.03 3.55 43.34; 5.99 1.36 42.33; 2.77 1.98 42.33; 2.14 5.20 42.33; 6.62 5.83 42.33; 2.42 7.63 41.62; 4.19 5.55 41.62; 6.26 3.78 41.62; 0.34 1.71 41.62; 4.45 1.50 40.92; 2.62 3.52 40.92; 6.47 7.37 40.92; 0.61 5.35 40.92; 4.17 7.19 40.22; 4.62 3.80 40.22; 0.32 3.35 40.22; 0.78 7.65 40.23; 2.47 6.76 39.22; 6.31 2.91 39.22; 5.06 5.51 39.22; 1.21 1.66 39.22; 3.82 2.94 38.50; 5.04 0.31 38.51; -0.03 6.78 38.51; 1.19 4.15 38.51; 5.52 2.04 37.51; 1.67 5.89 37.52; 5.94 6.30 37.52; 2.08 2.45 37.51; 3.66 6.10 36.70; 5.72 4.31 36.71; -0.18 2.25 36.69; 1.86 0.45 36.68; 3.86 2.09 36.17; 0.02 5.95 36.17; 5.88 0.26 36.16; 2.03 4.11 36.17; 3.64 0.09 35.36; 4.03 4.33 35.37; -0.21 3.95 35.36; 0.18 0.48 35.34; 4.50 6.05 34.34; 5.76 3.48 34.36; 1.92 7.32 34.32; 0.63 2.22 34.33; 3.23 3.48 33.69; 4.53 0.87 33.68; 7.09 7.32 33.62; 0.63 4.76 33.67; 4.98 2.60 32.68; 1.12 6.48 32.62; 5.32 6.83 32.63; 1.52 3.02 32.66; 3.21 6.71 31.79; 5.14 4.80 31.78; 6.89 2.87 31.72; 1.29 1.08 31.80; 3.35 2.63 31.39; 7.12 6.53 31.24; 5.27 0.79 31.29; 1.45 4.71 31.37; 3.06 0.69 30.48; 3.43 4.76 30.46; 6.88 4.59 30.44; 7.22 1.08 30.42; 3.85 1.09 28.75; 5.24 4.70 29.23; 1.19 0.16 29.52; 0.04 2.95 29.41; 2.57 3.50 29.19; 2.97 6.32 29.28; 6.41 0.68 28.72; 0.61 5.22 28.66"}, "run_times": ["r²SCAN+rVV10 relaxation of the stack in our DFT code (148 atoms): 394 s on 32 vCPUs (AMD EPYC).", "r²SCAN+rVV10 gating of the stack with frozen ions in our DFT code, 2 runs (148 atoms): 566 to 570 s each on 32 vCPUs (AMD EPYC).", "r²SCAN+rVV10 gating of the stack with relaxed ions in our DFT code (148 atoms): 2,653 s on 60 vCPUs (Intel Xeon)."]}